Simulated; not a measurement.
{"formula": "V2Se9", "space_group": "C2/c", "property": "magnetic ground state among collinear orders", "method": {"name": "r²SCAN+rVV10", "program": "dft", "known_error": "On insulators without a U in our tests, it told rightly whether a magnet has a net moment or is an antiferromagnet in 124 of 135, missed measured ordered moments by 0.4 μB on average, and gave an order to 9 of 22 that really have none. Its competing phases and elements may have used one too. Put on one zero, their energies agreed within 0.13 meV per atom in nine of ten, but about one magnetic run in fifty ended in another state."}, "notes": ["The moments are spins alone, and a site's is that within a sphere whose radius is about 0.4 of its atom's shortest bond.", "A label such as Se2 counts that element's sites, in the structure's order.", "Without a U, the gap in r²SCAN+rVV10 of a compound with moments on an open d shell can be several times too narrow."], "caution": "Some of these results are doubtful; see the notes after them.", "structure": {"cell": {"a": 10.705, "b": 12.461, "c": 8.146, "beta": 94.73}, "sites": [["V", "8f", 0.126, 0.2328, 0.4117], ["Se", "4e", 0, 0.0852, 0.25], ["Se", "8f", 0.0599, 0.1512, 0.9609], ["Se", "8f", 0.1011, 0.3109, 0.1093], ["Se", "8f", 0.1658, 0.341, 0.676], ["Se", "8f", 0.2396, 0.4139, 0.4441]], "relaxed_in": "r²SCAN+rVV10", "starting_structure": "a guess, made by putting other elements into another crystal's structure, and relaxing or resizing it with learned potentials"}, "values": {"magnetic_order": "antiferromagnetic", "kind_of_order_is_decided_in_this_method": true, "net_moment_μB_per_formula_unit": 0.0, "site_moments_μB": {"V": [1.03, -1.03], "Se2": [0.04, -0.04], "Se3": [0.05, -0.05], "Se1": [0.05, -0.05]}, "list_of_orders": [{"order": "the ground state's order (spins opposed in all of the V–V pairs at 2.94 Å, none at 3.61 Å, none at 6.33 Å and none at 6.61 Å)", "energy_meV_per_magnetic_atom": -214}, {"order": "spins opposed in all of the V–V pairs at 2.94 Å, none at 3.61 Å, all at 6.33 Å and half at 6.61 Å", "energy_meV_per_magnetic_atom": -212}, {"order": "spins opposed in all of the V–V pairs at 2.94 Å, none at 3.61 Å, none at 6.33 Å and all at 6.61 Å", "energy_meV_per_magnetic_atom": -212}, {"order": "spins opposed in all of the V–V pairs at 2.94 Å, all at 3.61 Å, all at 6.33 Å and all at 6.61 Å", "energy_meV_per_magnetic_atom": -209}, {"order": "parallel spins", "energy_meV_per_magnetic_atom": 0}]}, "ground_state": {"method": "r²SCAN+rVV10", "program": "dft", "energy_above_hull_meV_per_atom": 0}, "notes_on_the_results": {"notes": ["By their coarse meshes of k-points, the list's energies can be several meV off.", "The crystal's relaxation began in space group P-1 with 22 atoms in the primitive cell, and ended within 0.03 Å of the higher symmetry of space group C2/c.", "Spins are opposed in all of the V–V pairs at 2.94 Å and in none at 3.61 Å. The spins form alternating (102) layers, 1.8 Å apart.", "This is the lowest state found from 48 collinear starts. The list's distances and energies, per V, are from rougher runs with fewer k-points, on one structure close to the final one. With the two compared states relaxed and with the full k-points, this state lies 135 meV per V below parallel spins. The list leaves out further states, from −207 up."]}}